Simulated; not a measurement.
{"property": "segregation of a dopant, solute or vacancy to a planar fault", "host": "Pt", "host_structure": "fcc", "fault": "top of the slip by 1/6[1 1 -2] on (1 1 1)", "guest": "Cd on a site of Pt", "series": ["Guests on sites of Pt at the top of the slip by 1/6[1 1 -2] on (1 1 1) in fcc Pt"], "definition": "A segregation energy is that of the cell with the guest at a site, less that with it at the reference, 10.3 Å from the fault's middle. A negative one means that the fault binds the guest. The crystal has slipped by 0.88 of the vector, where its energy is highest, so a negative one lowers the barrier to slip.", "method": "r²SCAN, with plane waves and PAW, in a fixed periodic cell of 120 sites, in which the faults lie 23 Å apart and the guest 9.7 Å from its images. The learned potential PET-MAD, which knows no charge, relaxed 15 starts, with the guest or its neighbours pushed off each site. r²SCAN relaxed every atom, from each ideal site, keeping each start's symmetry, with each atomic plane's centre held sideways. The plane waves faded out smoothly about a cutoff of 570 eV, with Gaussian smearing of 0.2 eV, and energies are taken to zero width. It was relaxed on 4×4×1 k-points, and its energy is on 7×7×2. The DFT code's search for lower electronic states ran on each final structure, on the coarser mesh, and included magnetic ones. PBEsol and RPBE repeated the main sites as single points on r²SCAN's structures, at 330 and 330 eV. The structures were scaled by 0.994 for PBEsol and 1.013 for RPBE, which brings the pure host to that functional's own volume. There is no spin–orbit coupling, and no vibration or temperature. Neighbours are listed out to 3.40 Å, or to 1.22 times the nearest one's distance if that is more.", "known_errors": "These segregation energies haven't been checked against measurements. Wider or longer cells, or denser k-meshes, moved the energies of ten substitutional solutes in nonmagnetic elemental metals by 0.005 eV (5%) on average, and at most by 0.02. Larger cells weren't tried in compounds. A search with three times the starts and no symmetry changed one of 13 cases drawn at random, none of them an interstitial, by over 0.01 eV. That was Ni in TiN, by 0.06, which can leave its site in several directions. A metal's expansion is an estimate, corrected by the finer mesh's stress and a guessed stiffness, and can differ by 0.05 Å from its relaxed structure's.", "segregation_energy_on_the_site_nearest_the_fault's_middle_eV": {"r2SCAN": -0.106, "PBEsol": -0.106, "RPBE": -0.108}, "agreement": "The methods agree on the sign. They span 0.002, or 2% of their mean size.", "sites": [{"height_ang": -1.17, "segregation_energy_eV": {"r2SCAN": -0.106, "PBEsol": -0.106, "RPBE": -0.108}, "r2SCAN": {"without_the_guest": {"neighbours_ang": "8 Pt at 2.787, 3 Pt at 2.806, 1 Pt at 2.950", "bader_charge_e": -0.01}, "neighbours_ang": "4 Pt at 2.797, 2 Pt at 2.808, 2 Pt at 2.822, 2 Pt at 2.839, 1 Pt at 2.844, 1 Pt at 2.915", "move_off_the_site_ang": 0.05, "bader_charge_e": 0.75, "segregation_on_the_coarser_mesh_eV": -0.102}}, {"height_ang": -3.47, "segregation_energy_eV": {"r2SCAN": -0.089, "PBEsol": -0.078, "RPBE": -0.078}, "r2SCAN": {"without_the_guest": {"neighbours_ang": "3 Pt at 2.782, 6 Pt at 2.787, 3 Pt at 2.806", "bader_charge_e": 0.01}, "neighbours_ang": "2 Pt at 2.795, 4 Pt at 2.800, 2 Pt at 2.806, 1 Pt at 2.811, 3 Pt at 2.824", "move_off_the_site_ang": 0.05, "bader_charge_e": 0.76, "segregation_on_the_coarser_mesh_eV": -0.085}}, {"height_ang": -5.74, "segregation_energy_eV": {"r2SCAN": -0.006}, "r2SCAN": {"without_the_guest": {"neighbours_ang": "6 Pt at 2.784, 6 Pt at 2.787", "bader_charge_e": 0.0}, "neighbours_ang": "11 Pt at 2.798, 1 Pt at 2.801", "move_off_the_site_ang": 0.0, "bader_charge_e": 0.76, "segregation_on_the_coarser_mesh_eV": -0.007}}, {"height_ang": -8.01, "segregation_energy_eV": {"r2SCAN": 0.003}, "r2SCAN": {"without_the_guest": {"neighbours_ang": "12 Pt at 2.786", "bader_charge_e": 0.0}, "neighbours_ang": "9 Pt at 2.799, 3 Pt at 2.803", "move_off_the_site_ang": 0.0, "bader_charge_e": 0.76, "segregation_on_the_coarser_mesh_eV": -0.001}}, {"height_ang": -10.29, "role": "the reference", "stands_at_eV": 0.0, "r2SCAN": {"without_the_guest": {"neighbours_ang": "12 Pt at 2.787", "bader_charge_e": 0.0}, "neighbours_ang": "6 Pt at 2.798, 6 Pt at 2.804", "move_off_the_site_ang": 0.0, "bader_charge_e": 0.76}}], "change_in_the_fault's_energy_for_each_percent_of_those_sites_mJ_per_m2": {"about": "It's an estimate for dilute guests spread at random, with no segregation. One part sums the energies on the 6 atomic planes of Pt nearest the fault, and is uncertain by about 0.7, from the reference alone. The other is from the fault's own stress, as each per cent changes the lattice by +0.06%, taken as alike along all axes.", "r2SCAN": -7.0, "its_parts": {"from_the_sites": -9.6, "from_the_lattice": 2.6}}, "relaxation_volume_at_the_reference_from_the_cell's_pressure_r2SCAN_ang3": 2.8, "clean_fault_r2SCAN": {"energy_mJ_per_m2": 338, "expansion_along_the_normal_ang": 0.09, "volume_for_each_site_ang3": 15.37}, "perfect_crystal_r2SCAN": {"space_group": "Fm-3m (225)", "unstrained_cell_to_which_the_indices_refer": {"a_ang": 3.942, "b_ang": 3.942, "c_ang": 3.942, "alpha": 90.0, "beta": 90.0, "gamma": 90.0}, "bulk_modulus_at_fixed_shape_and_sites_GPa": 271}, "structures_r2SCAN": {"about": "The atoms are those nearest the guest, in Å from it, with z along the fault's normal.", "cell_ang": [[8.361, -4.827, 0.0], [0.0, 9.655, 0.0], [-0.167, 1.513, 22.847]], "at_a_height_of_-1.17_ang": ["Cd 0.000 0.000 0.000", "Pt -1.388 2.426 -0.038", "Pt -0.156 1.557 2.318", "Pt 1.408 -2.416 -0.041", "Pt 1.272 -0.916 2.316", "Pt -1.399 -2.434 -0.052", "Pt -2.808 0.001 -0.050", "Pt 1.418 2.438 -0.046", "Pt 2.824 0.007 -0.049", "Pt -1.386 -0.803 -2.343", "Pt 0.009 1.613 -2.338", "Pt 1.404 -0.803 -2.339", "Pt -1.559 -0.903 2.292", "Pt 2.618 1.510 2.286", "Pt -2.777 1.614 -2.345", "Pt 0.010 -3.216 -2.346", "Pt 2.796 1.613 -2.346", "Pt -2.938 1.509 2.289", "Pt -0.161 -3.301 2.288", "Pt -0.157 -0.093 4.586", "Pt 1.231 3.936 2.294", "Pt 4.025 -0.905 2.292", "Pt -4.170 -2.410 -0.059", "Pt -1.563 3.937 2.294", "Pt 2.630 -3.324 2.293", "Pt -4.169 2.420 -0.054", "Pt 0.013 -4.824 -0.052", "Pt -2.774 -3.212 -2.358", "Pt -1.382 4.019 -2.354", "Pt 2.792 -3.209 -2.355"], "at_the_reference": ["Cd 0.000 0.000 0.000", "Pt 1.399 2.423 0.002", "Pt 2.798 -0.001 0.001", "Pt -2.798 -0.001 0.002", "Pt -1.399 2.423 0.003", "Pt -1.399 -2.425 0.001", "Pt 1.399 -2.425 0.001", "Pt 0.000 1.617 -2.289", "Pt 1.400 0.807 2.291", "Pt 1.402 -0.810 -2.289", "Pt -1.401 0.807 2.291", "Pt -1.402 -0.810 -2.289", "Pt 0.000 -1.619 2.291", "Pt 2.788 1.610 -2.274", "Pt -2.788 1.610 -2.273", "Pt 0.000 -3.221 -2.274", "Pt 2.788 -1.611 2.276", "Pt 0.000 3.220 2.277", "Pt -2.789 -1.611 2.276", "Pt 0.000 1.608 4.549", "Pt -1.395 4.018 -2.279", "Pt 1.393 -0.805 4.549", "Pt 1.393 0.804 -4.550", "Pt 2.782 3.217 2.281", "Pt 4.177 -0.802 -2.279", "Pt -2.783 -3.218 -2.279", "Pt -1.393 -0.806 4.549", "Pt 0.000 -1.609 -4.550", "Pt 2.783 -3.218 -2.279", "Pt -4.177 0.802 2.281"]}, "run_times": ["r²SCAN relaxation of the perfect crystal, in the DFT code (1 atoms): 16 s on 8 vCPUs (AMD EPYC).", "r²SCAN single points of the perfect crystal, in the DFT code (10 atoms): 279 s on 8 vCPUs (AMD EPYC).", "r²SCAN relaxations and single points along a slip, in the DFT code, 2 runs (10 atoms): 552 to 7,448 s each on 16 vCPUs (Intel Xeon, Intel Xeon 6975P-C).", "a search of a guest's sites and forms on the learned potential PET-MAD (120 atoms): 40 s on 16 vCPUs (Intel Xeon).", "r²SCAN runs of the wide cell without a guest, in the DFT code, 2 runs (120 atoms): 326 to 2,115 s each on 16 vCPUs (AMD EPYC 9755, Intel Xeon 6975P-C).", "r²SCAN relaxation and single point of a guest at one site, in the DFT code (120 atoms): 2,854 s on 32 vCPUs (Intel Xeon).", "r²SCAN relaxation and single point of a guest at one site, in the DFT code, 4 runs (120 atoms): 84 to 90 s each on one H100.", "PBEsol search for the perfect crystal's volume, in the DFT code (1 atoms): 5 s on 8 vCPUs (AMD EPYC).", "PBEsol single points on r²SCAN's structures, in the DFT code, 3 runs (120 atoms): 884 to 1,074 s each on 16 vCPUs (AMD EPYC 9755, Intel Xeon 6975P-C).", "RPBE search for the perfect crystal's volume, in the DFT code (1 atoms): 5 s on 8 vCPUs (AMD EPYC).", "RPBE single points on r²SCAN's structures, in the DFT code, 3 runs (120 atoms): 816 to 1,236 s each on 16 vCPUs (AMD EPYC 9755, Intel Xeon 6975P-C)."]}